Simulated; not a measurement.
{"film": "amorphous In–Zn oxide (In:Zn = 5:1)", "defect": "one H in an oxygen vacancy", "series": "Single H atoms in oxygen vacancies in amorphous In–Zn oxide (In:Zn = 5:1), from site to site", "method": "Plane-wave PAW DFT in our DFT code, at the one k-point (¼, ¼, ¼) and at the film's own fixed lattice. r²SCAN found the structures, with the middle of a smooth cutoff at 330 eV in the searches and then at 540 eV. HSE06, DD-PBE0 and HISS are single points at those structures, at 510 eV. DD-PBE0 has 1/ε∞ = 0.244 of exact exchange, by the film's calculated ε∞, and HISS is a double range-separated hybrid. An even number of electrons was relaxed without spin, and then tested for a lower magnetic state in r²SCAN, but in the hybrids only at saddles with a narrow gap. \"HSE06, relaxed\" is no single point, but has each structure converged again in HSE06. At each charge DFT relaxed starting structures about the site, and for a full shell that stayed there a learned potential proposed more. The lowest form at the site was taken, which needn't be the lowest in the cell. Where hops were searched, it then settled, step by step, into any lower minimum that it reaches with its electrons kept, either over less than 0.2 eV or, if that minimum is no hop away, by a way no higher than its lowest hop. Values are for the settled form unless they say otherwise. Only forms with the H on metal were searched, and a hydroxyl beside trapped electrons may lie lower. Further electrons count as the defect's if a metal within 4.2 Å of the H has a good share of them, so their trap may be a new bond beside it. Some starts at −1 moved metals or an O by 1 to 3 Å to make room for one, and how fast such a form arises is unknown. The learned potential followed up only the first round of those starts, and only where that gave a new or lower form. A hop moves an O or H by over 1.5 Å to another site, or changes what an H is bonded to. It keeps any trapped electrons at every minimum and saddle on its way, and in r²SCAN has a barrier back of at least 0.15 eV. Its barrier is r²SCAN's highest saddle over the start, with no zero-point energy or correction for images. Where it has several, those within 0.1 eV of that one were tested too, and some lower ones, as where its prefactor is large. Its rate adds the waiting time over any of them that lengthens the wait by a quarter or more in some method. An untested one may still be the slowest. A rate is along that one way, and counts no time in any minimum but the start. A hop's end may fall further. A single hop may be undone, so these aren't the activation energies of diffusion. Climbing-image nudged elastic bands (NEBs) ran towards the likeliest neighbouring minima. A saddle was sought at each hump, and any that converged was relaxed down both sides, until saddles, or NEBs with no hump, joined the two ends, or a few rounds had run. The lowest hops found are given, with each sort of end in turn. Rates are from harmonic transition-state theory with quantum modes and no thermal expansion, times Skodje and Truhlar's tunnelling factor for a parabolic barrier. A prefactor is one saddle's rate divided by exp(−barrier/kT), so it includes the zero-point energy, which the barrier leaves out. Every method's rate has r²SCAN's prefactor, in which any other mode within 15 cm⁻¹ of zero counts as 15. The modes are the whole cell's, at the lower cutoff. Structures and charges are r²SCAN's. In, Ga and Zn count as bonded to O within 2.65, 2.35 and 2.5 Å, and to H within 2.45, 2.2 and 2.25. A bond to O is broken or made if it passes that by 0.15 Å on both sides. Coordinates are in Å from the O, the vacant site, the H or the middle of two H.", "film's_making": "The film is modelled by 7 cubic, periodic and stoichiometric cells of 174 atoms, with no surface and no hydrogen of their own. A learned potential cooled each from a melt, at 30 K/ps from 1,900 to 700 K, at no pressure. Most compositions were cooled more slowly, but those like this one then tend to crystallise. 1 more of this film's cells was dropped for beginning to crystallise. r²SCAN relaxed the cells to zero pressure, though a cube keeps a shear stress of about 1 GPa, and aged them: it put a vacancy (neutral, and +2) or a proton at each O, or a hydride beside each metal atom, relaxed, undid that and relaxed again, and kept any form that was over 0.04 eV lower with no O–O or metal–metal bond. A wider search can still find lower ones. A sputtered or ALD film isn't made so, and its structure may differ.", "known_errors": "At 34 sites r²SCAN's search was repeated with twice the effort and another seed. Of their 50 lowest barriers, 37 stayed within 0.05 eV. The rest moved by a median of 24%, and three several-fold, mostly as the defect began in another form. At the full cutoff and with opposite finite differences, 12 hops' r²SCAN prefactors moved by 0.08 of a decade (root mean square; 20%), but the harmonic approximation itself wasn't tested. Converged again in cells eight times as large, in r²SCAN at the lower cutoff, 61 barriers moved by 0.10 eV (root mean square; 12% of their mean), and most where the defect rearranges the film widely. Nine more had saddles whose filled level lay over r²SCAN's conduction edge or within 0.3 eV of it, and at least four of those ionised. Even with their electrons kept at the defect, the nine fell by 25% on average (17% in HSE06 at those structures), and two by over 75%. At the same structures, 31 r²SCAN barriers differed in VASP by 0.05 eV (root mean square; 6%). Against the RPA at the same structures, 36 barriers of defects with H were on average 12% lower in r²SCAN, and 7 to 8% in HSE06 and DD-PBE0, while HISS's scattered by 12%. For 24 of bare vacancies, the root mean square difference was 5% in HSE06 and DD-PBE0, 10% in r²SCAN and 14% in HISS.", "lab_check": "We found no measured barrier or rate that is known to be this defect's, so these values are unchecked. Models of films' anneals and transistors' drift that were built on like calculations have missed their tests against measurements.", "cell": {"atoms": "In60 Zn12 O102", "side_Å": 13.26, "film's_density_g/cm³": 6.63}, "site": "cell 7, site 123 (In4), an O that was chosen at random, apart from its cell's others", "charges": [{"charge": "+1", "start": {"vacant_O_site_in_the_perfect_film": {"its_metals_(and_how_many_O_each_has)": "In at 2.10 Å (6 O), In at 2.19 Å (5 O), In at 2.21 Å (5 O), In at 2.27 Å (6 O)", "Bader_charge_e": -1.28, "electron's_potential_energy_over_the_mean_at_O_eV": 0.19}, "hydrogen_is": "H on metal", "hydrogen": [{"nearest_O_Å": 2.542, "its_metals": "In at 1.79 Å (4 O), In at 2.24 Å (4 O)", "Bader_charge_e": -0.42}]}, "search": "36 relaxations at neighbouring places, 8 NEBs and 9 saddles", "ionising": "It can give electrons to the conduction band, as it becomes a hydroxyl. In r²SCAN the lowest such way found has its top 0.63 eV over the start. That is only an upper bound, and has no rate, since the band lies well over its true edge at this k-point. That way is lower than any hop that was found at this charge, so in r²SCAN it would probably ionise first.", "hops": [{"hop": "from H on metal to a hydroxyl", "saddles_on_the_way": 1, "H_moves_Å": [2.23], "film's_change": {"furthest_move": "O by 0.45 Å", "bonds_broken": "1 In–O"}, "saddle": {"its_unstable_mode_moves_most": "H", "hydrogen": [{"nearest_O_Å": 1.451, "its_metals": "In at 1.79 Å (3 O), Zn at 2.20 Å (4 O)", "Bader_charge_e": -0.02}], "atoms_within_3.5_Å_of_the_moving_H_xyz": "H 0.00 0.00 0.00; O 0.05 0.22 -1.43; In 0.95 -1.11 1.04; Zn 1.37 1.54 -0.76; In -2.04 0.04 -1.39; O 2.25 -1.87 -0.57; O -0.47 -2.79 1.02; In 1.12 -1.38 -2.48; O -3.04 -0.64 0.47; O 0.71 3.08 0.23; O 3.07 1.04 0.02; O -2.30 2.05 -1.34", "imaginary_wavenumber_cm⁻¹": 1097}, "end": {"hydrogen_is": "a hydroxyl", "hydrogen": [{"nearest_O_Å": 0.993, "next_O_Å": 2.81, "between_those_O_Å": 3.14, "nearest_O's_metals": "Zn at 2.09 Å (4 O), In at 2.19 Å (5 O), In at 2.30 Å (6 O)", "Bader_charge_e": 0.44}], "trapped_electrons": {"of_the_highest_filled_level": "In with 3 O has 22% (and gains 0.79 e)"}}, "end_over_the_start_eV": {"r²SCAN": 0.76, "HSE06": 0.82, "DD-PBE0": 0.85, "HISS": 1.17, "HSE06, relaxed": 0.81}, "barrier_eV": {"r²SCAN": 1.33, "HSE06": 1.41, "DD-PBE0": 1.42, "HISS": 1.66, "HSE06, relaxed": 1.42}, "barrier's_range_across_methods": {"eV": 0.33, "percent_of_their_mean": 23}, "zero-point_change_eV": -0.06, "rates": {"100 °C": {"prefactor_THz": 240.0, "log10_of_the_rate_per_second": {"r²SCAN": -3.6, "HSE06": -4.7, "DD-PBE0": -4.8, "HISS": -8.0, "HSE06, relaxed": -4.8}, "range_in_decades": 4.4, "H's_rate_over_D's": 2.5}, "250 °C": {"prefactor_THz": 120.0, "log10_of_the_rate_per_second": {"r²SCAN": 1.3, "HSE06": 0.4, "DD-PBE0": 0.4, "HISS": -1.9, "HSE06, relaxed": 0.4}, "range_in_decades": 3.2, "H's_rate_over_D's": 1.8}, "400 °C": {"prefactor_THz": 89.0, "log10_of_the_rate_per_second": {"r²SCAN": 4.0, "HSE06": 3.4, "DD-PBE0": 3.3, "HISS": 1.5, "HSE06, relaxed": 3.3}, "range_in_decades": 2.5, "H's_rate_over_D's": 1.6}}, "notes": ["At the end, in r²SCAN, the highest filled level lies over the conduction edge or within 0.3 eV of it, so in a larger cell the band may take its electrons."]}, {"hop": "H moves among the metals", "saddles_on_the_way": 1, "H_moves_Å": [3.57], "film's_change": {"furthest_move": "O by 1.25 Å", "move_over_0.5_Å": "1 O", "bonds_broken": "1 Zn–O", "bonds_made": "1 In–O"}, "saddle": {"its_unstable_mode_moves_most": "H", "hydrogen": [{"nearest_O_Å": 2.28, "its_metals": "Zn at 1.69 Å (4 O), In at 2.29 Å (6 O)", "Bader_charge_e": -0.4}], "atoms_within_3.5_Å_of_the_moving_H_xyz": "H 0.00 0.00 0.00; Zn 0.20 0.47 1.62; O 0.85 -2.08 -0.39; In 2.20 -0.27 -0.57; O -1.52 1.31 1.21; In -0.83 -1.85 -1.59; O 1.11 0.25 -2.35; O 2.53 0.91 1.05; Zn 0.17 -2.59 1.40; O 0.59 -1.15 2.68; Zn -0.56 0.88 -3.02; In -1.14 3.06 0.17; O 0.87 3.18 0.00; O -1.22 2.42 -2.05", "imaginary_wavenumber_cm⁻¹": 263}, "end": {"hydrogen_is": "H on metal", "hydrogen": [{"nearest_O_Å": 2.413, "its_metals": "Zn at 1.62 Å (3 O), In at 1.79 Å (6 O)", "Bader_charge_e": -0.4}]}, "end_over_the_start_eV": {"r²SCAN": 1.23, "HSE06": 1.26, "DD-PBE0": 1.26, "HISS": 1.3, "HSE06, relaxed": 1.23}, "barrier_eV": {"r²SCAN": 1.7, "HSE06": 1.76, "DD-PBE0": 1.77, "HISS": 1.86, "HSE06, relaxed": 1.73}, "barrier's_range_across_methods": {"eV": 0.16, "percent_of_their_mean": 9}, "zero-point_change_eV": -0.04, "rates": {"100 °C": {"prefactor_THz": 450.0, "log10_of_the_rate_per_second": {"r²SCAN": -8.3, "HSE06": -9.1, "DD-PBE0": -9.2, "HISS": -10.5, "HSE06, relaxed": -8.8}, "range_in_decades": 2.2, "H's_rate_over_D's": 1.4}, "250 °C": {"prefactor_THz": 400.0, "log10_of_the_rate_per_second": {"r²SCAN": -1.8, "HSE06": -2.4, "DD-PBE0": -2.4, "HISS": -3.3, "HSE06, relaxed": -2.1}, "range_in_decades": 1.6, "H's_rate_over_D's": 1.3}, "400 °C": {"prefactor_THz": 380.0, "log10_of_the_rate_per_second": {"r²SCAN": 1.9, "HSE06": 1.4, "DD-PBE0": 1.4, "HISS": 0.6, "HSE06, relaxed": 1.6}, "range_in_decades": 1.2, "H's_rate_over_D's": 1.3}}}, {"hop": "H moves among the metals", "saddles_on_the_way": 1, "H_moves_Å": [3.28], "film's_change": {"furthest_move": "O by 0.97 Å", "move_over_0.5_Å": "1 O", "bonds_broken": "1 Zn–O", "bonds_made": "1 Zn–O"}, "saddle": {"its_unstable_mode_moves_most": "H", "hydrogen": [{"nearest_O_Å": 2.23, "its_metals": "Zn at 1.62 Å (4 O), In at 1.83 Å (4 O), In at 2.12 Å (5 O)", "Bader_charge_e": -0.41}], "atoms_within_3.5_Å_of_the_moving_H_xyz": "H 0.00 0.00 0.00; Zn 0.84 0.25 1.36; In -0.04 1.06 -1.50; In -0.70 -2.00 0.10; O -0.87 -0.88 1.85; O -1.65 -0.49 -1.45; O 1.48 1.77 -0.17; O 1.08 -2.11 -1.04; Zn 2.42 -0.78 -1.75; O 2.23 -0.96 1.96; O 1.32 0.29 -2.92; O 1.34 1.61 2.67", "imaginary_wavenumber_cm⁻¹": 335}, "end": {"hydrogen_is": "H on metal", "hydrogen": [{"nearest_O_Å": 2.166, "its_metals": "Zn at 1.73 Å (4 O), In at 1.97 Å (4 O), Zn at 2.12 Å (4 O), In at 2.23 Å (5 O)", "Bader_charge_e": -0.44}]}, "end_over_the_start_eV": {"r²SCAN": 1.53, "HSE06": 1.52, "DD-PBE0": 1.54, "HISS": 1.61, "HSE06, relaxed": 1.5}, "barrier_eV": {"r²SCAN": 1.75, "HSE06": 1.82, "DD-PBE0": 1.83, "HISS": 1.99, "HSE06, relaxed": 1.79}, "barrier's_range_across_methods": {"eV": 0.24, "percent_of_their_mean": 13}, "zero-point_change_eV": 0.0, "rates": {"100 °C": {"prefactor_THz": 66.0, "log10_of_the_rate_per_second": {"r²SCAN": -9.8, "HSE06": -10.8, "DD-PBE0": -10.9, "HISS": -13.1, "HSE06, relaxed": -10.3}, "range_in_decades": 3.3, "H's_rate_over_D's": 1.0}, "250 °C": {"prefactor_THz": 84.0, "log10_of_the_rate_per_second": {"r²SCAN": -2.9, "HSE06": -3.6, "DD-PBE0": -3.7, "HISS": -5.3, "HSE06, relaxed": -3.3}, "range_in_decades": 2.3, "H's_rate_over_D's": 1.1}, "400 °C": {"prefactor_THz": 95.0, "log10_of_the_rate_per_second": {"r²SCAN": 0.9, "HSE06": 0.3, "DD-PBE0": 0.3, "HISS": -1.0, "HSE06, relaxed": 0.6}, "range_in_decades": 1.8, "H's_rate_over_D's": 1.2}}}]}], "note_on_the_runs": "A run of rough relaxations has up to four, with the time of all and the steps of the longest.", "run_times": ["rough r²SCAN relaxations of a search, in our DFT code, 9 runs (174 atoms): 472 to 896 s each on 8 vCPUs (AMD EPYC).", "rough r²SCAN bands, with their saddles and descents, in our DFT code, 8 runs (174 atoms): 142 to 2,634 s each on 8 vCPUs (AMD EPYC).", "r²SCAN saddle search and single point, in our DFT code, 4 runs (174 atoms): 294 to 362 s each on 8 vCPUs (AMD EPYC, Intel Xeon).", "single points in HSE06, DD-PBE0, HISS, with the search for lower states, in our DFT code, 6 runs (174 atoms): 38 to 99 s each on one H200.", "HSE06 saddle search and single point, in our DFT code, 3 runs (174 atoms): 31 to 38 s each on one H200.", "r²SCAN relaxation and single point, in our DFT code, 3 runs (174 atoms): 248 to 417 s each on 8 vCPUs (AMD EPYC).", "HSE06 relaxation and single point, in our DFT code, 3 runs (174 atoms): 21 to 33 s each on one H200.", "the whole cell's rough r²SCAN force constants, by finite differences, in our DFT code, 4 runs (174 atoms): 191 to 254 s each on one H200."]}